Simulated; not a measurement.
{"formula": "Hf5In3P", "space_group": "P6_3/mcm", "property": "Bader charges", "method": {"name": "r²SCAN, with Bader's analysis of the density", "program": "our DFT code", "known_error": "In our tests on over 100 crystals, our DFT code's and VASP's mean charges of an element differed by 0.01 e in the median, and by about 0.3 e at most, in perchlorates, where our DFT code's match a calculation with all the electrons."}, "notes": ["Sites are numbered by element in the order of the structure's list, and are given only where an element's atoms differ by 0.05 e or more.", "A Bader charge is not an oxidation state: in a salt it's usually smaller, and in an alloy it also counts how the atoms share the space.", "Our own script averages the atoms' charges, and gives any maximum of the density on a bond between two like atoms of a non-metal or metalloid to those atoms.", "Electrons between the atoms, as in an electride, count as an atom's unless the density has a maximum there.", "The values leave out spin–orbit coupling."], "structure": {"cell": {"a": 8.501, "c": 5.953}, "sites": [["Hf", "4d", "1/3", "2/3", 0], ["Hf", "6g", 0.2463, 0, 0.25], ["In", "6g", 0.6027, 0, 0.25], ["P", "2b", 0, 0, 0]], "relaxed_in": "r²SCAN", "starting_structure": "a guess, made by putting other elements into another crystal's structure, and relaxing or resizing it with learned potentials"}, "values": {"mean_charges_e": {"Hf": 1.2, "In": -1.41, "P": -1.76}, "charges_of_unlike_sites_e": {"Hf1": 0.94, "Hf2": 1.37}, "mean_basin_volumes_Å3": {"Hf": 16.9, "In": 27.1, "P": 20.2}}, "ground_state": {"method": "r²SCAN", "program": "our DFT code", "energy_above_hull_meV_per_atom": 0, "magnetic_order": "none"}, "run_times": {"this_property": ["Our DFT code, r²SCAN single point with Bader charges (18 atoms, 324 k-points): 18 s on 16 vCPUs (AMD EPYC)."]}}